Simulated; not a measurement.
{"reaction": "TaH3Cp2 + OH → TaH2Cp2 + H2O", "what": "Abstraction in the gas: OH takes H from Ta.", "abbreviations": {"Cp": "cyclopentadienyl, C5H5"}, "about": "One reaction of two uncharged molecules in the gas. The first is a precursor for atomic layer or chemical vapour deposition, a fragment of one or the product of its earlier exchanges, and the other a co-reactant, etchant, by-product or radical that it may meet. Such reactions run where doses overlap, and are only analogues of those on a surface. The reaction was listed by rule, so the same pair may react faster in another way, and its molecules may never have been made. Each is taken as a monomer, though some, such as BH3 and many of Al's, dimerise. Formulas show which atoms are joined, and no multiple bonds.", "method": {"program": "PySCF 2.15.1, in Gaussian basis sets with density fitting. Elements beyond Kr have scalar-relativistic core potentials, and lighter ones no relativity.", "search": "The learned potential OrbMol-v2 searched each molecule's shapes, conformers and spins. It sought the path from random guesses with the bonds half made, and by drawing the free molecules together, and followed each saddle down on both sides. Isomers of one complex are taken to interconvert freely.", "structures": "The lowest few forms of each molecule and the lowest path's saddles were relaxed in ωB97X-D3(BJ), in def2-TZVP with def2-SVP on C and H. So were that path's intermediates, and the reactants' complex and the deepest one where the potential binds them by over 34 kJ/mol, in one whole spin. That functional also gave the harmonic vibrations (by finite differences), the dipoles, the Mayer bond orders and the Hirshfeld charges, whose free atoms are spherical, spin-restricted Hartree–Fock ones.", "energies": "Single points on those structures in def2-TZVPD, with no counterpoise correction. ωB97M-V is the main method, and each molecule has the spin that is lowest in it. Open shells are unrestricted, and so is a singlet saddle, pair's complex or molecule with a partly filled d shell, where ωB97X-D3(BJ) finds that lower. Those states were tested for stability only in that functional, from which the others start. The d⁰ molecules of Cr, Ru and Os were tested too, unless a doubt says otherwise, but are taken as open shells only where all four functionals prefer that by 8 kJ/mol or more, since exact exchange favours it. Other singlet molecules are restricted and untested. r²SCAN has no exact exchange, and usually puts barriers too low. Spin–orbit coupling is left out, but for the levels of free O, OH and halogen atoms, which are from separate first-order PBE0 runs in our DFT code.", "thermal_terms": "Ideal gases at 1 bar, of rigid rotors with unscaled harmonic vibrations, each in one conformer. The entropy of modes under about 100 cm⁻¹ is damped by Grimme's formula. All the methods share these terms.", "rates": "Transition-state theory from the free reactants over each saddle, with Eckart's tunnelling. That is in series with their meeting, as hard spheres 5 Å across, and with the products' parting, by detailed balance with such a meeting (or for a single product, with its falling apart at kT/h). They're forward rates, in the limit of high pressure, with any complex in a steady state. An error of 10 kJ/mol changes one eightfold at 300 °C. The shared entropies' error can be tenfold too, and isn't in the spread."}, "known_errors": ["Against measurements on small molecules, ωB97M-V missed three of our five marks. Its reaction enthalpies are off by 7 kJ/mol on average (8%) in 27 cases with no transition metal, which passed, and by 20 (24%) in 14 with one, which missed. Its 16 rates of abstraction are off threefold on average, which passed. Its 12 other rates are off twentyfold, and their changes between like cases by 106%, which missed. The worst are its only two of transition metals: Ti(NMe2)4 with NH3 is ten million times too slow, for no known reason, and Fe(CO)4 with H2, which changes spin, 20,000 times too fast. Its 20 activation energies are off by 7 kJ/mol (42%), which missed. In that order CCSD(T), which lacks that Ti case, is off by 6%, 16%, elevenfold, eightfold and 21%. Four more cases have no calculated rate. Nearly all the rates are of silanes and germanes, and none is of Mo, W, Ru, Rh or Ir, nor of an exchange between centres, a silylation, an addition to an oxo or a transfer of O.", "In 47 random cases with a rate, most of them small, a separate search from other random starts gave one over ten times higher in 1 (2%), by 300,000 times, and over ten times lower in 2.", "DFT refines only the potential's lowest saddle for a stage, unless that fails. "], "molecules": {"TaH3Cp2": {"spin": "singlet", "reacting_bonds": ["Ta–H 1.77 Å, order 0.92"], "charges_e": ["Ta +0.25"], "dipole_D": 2.84, "symmetry_number": 2}, "OH": {"spin": "doublet", "dipole_D": 1.75, "symmetry_number": 1}, "TaH2Cp2": {"spin": "doublet", "charges_e": ["Ta +0.26"], "dipole_D": 2.57, "symmetry_number": 2}, "H2O": {"spin": "singlet", "reacting_bonds": ["O–H 0.96 Å, order 1.00"], "dipole_D": 2.05, "symmetry_number": 2}}, "reaction_enthalpy_at_298_K_kJ_mol": {"ωB97M-V": -230.6, "PW6B95-D3(BJ)": -223.3, "PBE0-D3(BJ)": -222.7, "r²SCAN-D4": -218.2, "range": "12.4 kJ/mol, 6% of their mean size", "signs": "agree"}, "of_which_zero_point_kJ_mol": 7.6, "reaction_entropy_at_298_K_J_mol_K": 12.9, "ωB97M-V_reaction_free_energy_at_1_bar_kJ_mol": {"100 °C": -235.3, "200 °C": -236.4, "300 °C": -237.4, "400 °C": -238.3}, "paths": [{"whole_spin": "doublet", "tries": 88, "path": "The lowest found. A lower one may exist.", "stages": [{"no_barrier": "On the potential the free reactants can fall together into the products' complex with no barrier. ωB97X-D3(BJ) single points at 18 places on that approach, from +10 to -250 kJ/mol over those molecules in their lowest spins, show none over 4 kJ/mol, though one between two of them wouldn't show, and that functional and basis tend to bind more than ωB97M-V does."}], "lowest_complexes_found": [{"what": "the products' complex", "enthalpy_over_the_free_reactants_at_298_K_kJ_mol": {"ωB97M-V": -254.8, "PW6B95-D3(BJ)": -246.5, "PBE0-D3(BJ)": -248.3, "r²SCAN-D4": -242.9, "range": "11.9 kJ/mol, 5% of their mean size", "signs": "agree"}, "entropy_at_298_K_J_mol_K": -106.5, "parting": ["Ta–H 2.85 Å, order 0.04"], "forming": ["O–H 0.98 Å, order 0.97"], "charge_on_the_first_reactants_atoms_e": 0.18, "spin_on_them": 0.99}]}], "rates": {"no_saddle": "The methods enter only by the reaction's free energy, so their agreement says nothing of the rate's error.", "°C": [100, 200, 300, 400], "log10_rate_constant_cm3_per_molecule_and_s": {"hard spheres": [-9.3, -9.2, -9.2, -9.1]}, "ωB97M-V_log10_chance_per_collision": [0.0, 0.0, 0.0, 0.0], "ωB97M-V_limited_at_300_°C_by": "the reactants' meeting, so this is only a ceiling, and the need to line up can make the real rate far lower"}, "doubts": ["An open 5d shell has strong spin–orbit coupling, which is left out, and can move these energies by tens of kJ/mol."], "run_times": ["search over shapes, conformers and spins, with the learned potential OrbMol-v2, 4 runs (2 to 24 atoms): 9 to 188 s each on 4 vCPUs (AMD EPYC, Intel Xeon).", "ωB97X-D3(BJ) relaxations and vibrations, and single points in four functionals, in PySCF, 2 runs (23 to 24 atoms): 2,384 to 2,804 s each on 8 vCPUs (AMD EPYC).", "ωB97X-D3(BJ) relaxations and vibrations, and single points in four functionals, in PySCF, 2 runs (2 to 3 atoms): 7 to 18 s each on 4 vCPUs (AMD EPYC).", "search for a reaction's path, with the learned potential OrbMol-v2 (26 atoms): 637 s on 16 vCPUs (Intel Xeon).", "ωB97X-D3(BJ) single points along a path, in PySCF (26 atoms): 1,609 s on 8 vCPUs (AMD EPYC).", "ωB97X-D3(BJ) relaxation of a complex, its vibrations, and single points in four functionals, in PySCF, 2 runs (26 atoms): 5,223 to 6,901 s each on 8 vCPUs (AMD EPYC)."]}